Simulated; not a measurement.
{"formula": "YSi3N5", "space_group": "P2_12_12_1", "property": "dielectric response", "method": {"name": "r²SCAN perturbation theory, at 0 K", "program": "dft", "known_error": "In our tests against measurements, in r²SCAN, electronic permittivities of main-group and closed-shell compounds were typically 4% too high (65 crystals), and static ones under 20 were 4% off (85, mostly measured at room temperature)."}, "notes": ["The indices and the reflectance, at normal incidence, hold well below the gap and above the vibrations, and the polarisability is by Clausius and Mossotti's relation. A single permittivity is a mean over directions, and the single index and the reflectance follow from the mean electronic permittivity. The principal indices are listed lowest first, and the birefringence is their spread.", "Tensors have x along a and y in the plane of a and b, and a Born tensor is that of the atom at its site's listed position, with a row for each direction of the field. An element's sites are numbered in the structure's order.", "The listed frequencies are harmonic, at Γ and transverse, with each degenerate set given once. Stability away from Γ wasn't calculated.", "The static permittivity is for a cell that keeps its shape, so it leaves out any part from a piezoelectric strain.", "The remaining notes are on the crystal's structure and ground state.", "The gap in r²SCAN is typically 20 to 30% too narrow, by our tests."], "caution": "Some of these results are doubtful; see the notes after them.", "structure": {"cell": {"a": 4.715, "b": 7.74, "c": 11.158}, "sites": [["Y", "4a", 0.0034, 0.0536, 0.3201], ["Si", "4a", 0.0039, 0.7914, 0.5824], ["Si", "4a", 0.0318, 0.6626, 0.8354], ["Si", "4a", 0.0412, 0.9634, 0.0399], ["N", "4a", 0.0782, 0.8431, 0.9163], ["N", "4a", 0.1812, 0.8819, 0.1693], ["N", "4a", 0.183, 0.7045, 0.6994], ["N", "4a", 0.2048, 0.4782, 0.9002], ["N", "4a", 0.2275, 0.1452, 0.9839]], "relaxed_in": "r²SCAN", "starting_structure": "a guess, made by putting other elements into another crystal's structure, and relaxing or resizing it with learned potentials"}, "values": {"static_permittivity": 14.8, "electronic_permittivity": 4.81, "ionic_permittivity": 10.0, "refractive_index": 2.19, "principal_refractive_indices": [2.188, 2.197, 2.197], "birefringence": 0.01, "reflectance_below_the_gap": 0.14, "electronic_polarisability_Å3_per_formula_unit": 13.6, "static_permittivity_tensor": [[17.3, 0, 0], [0, 14.7, 0], [0, 0, 12.4]], "electronic_permittivity_tensor": [[4.83, 0, 0], [0, 4.83, 0], [0, 0, 4.79]], "born_charges_e": [{"site": "Y", "mean": 3.71, "tensor": [[3.83, 0.23, 0.12], [0.27, 3.77, 0.49], [0.04, 0.44, 3.52]]}, {"site": "Si1", "mean": 3.31, "tensor": [[3.42, -0.01, 0.2], [0.06, 3.4, 0.02], [0.29, -0.16, 3.12]]}, {"site": "Si2", "mean": 3.17, "tensor": [[3.21, 0.06, -0.17], [0.24, 3.28, 0.01], [-0.14, -0.03, 3.02]]}, {"site": "Si3", "mean": 3.23, "tensor": [[2.98, -0.08, -0.31], [-0.01, 3.0, 0.03], [-0.26, 0.11, 3.72]]}, {"site": "N1", "mean": -2.77, "tensor": [[-2.47, -0.16, 0.24], [-0.26, -2.88, -0.71], [0.28, -0.7, -2.95]]}, {"site": "N2", "mean": -2.72, "tensor": [[-2.93, 0.4, -0.15], [0.43, -2.52, -0.07], [-0.07, -0.1, -2.71]]}, {"site": "N3", "mean": -2.62, "tensor": [[-2.33, 0.22, -0.12], [0.18, -2.48, 0.21], [-0.17, 0.43, -3.06]]}, {"site": "N4", "mean": -2.73, "tensor": [[-3.06, -0.28, -0.26], [-0.27, -2.88, 0.21], [-0.31, 0.25, -2.26]]}, {"site": "N5", "mean": -2.58, "tensor": [[-2.65, -0.02, -0.43], [0.02, -2.7, 0.32], [-0.5, 0.11, -2.4]]}], "infrared_active_frequencies_cm-1": [96, 98, 107, 125, 136, 138, 146, 147, 178, 184, 206, 215, 217, 220, 251, 259, 268, 287, 298, 320, 331, 339, 370, 372, 375, 391, 397, 413, 416, 417, 431, 435, 442, 454, 459, 475, 479, 498, 511, 512, 519, 529, 562, 583, 586, 600, 630, 636, 676, 682, 695, 728, 740, 743, 764, 771, 774, 783, 807, 838, 852, 857, 861, 886, 901, 923, 949, 951, 954, 996, 1009, 1021, 1031, 1042, 1093, 1174, 1204, 1224], "permittivity_that_each_adds": [0.01, 2.18, 0.0, 0.65, 1.39, 0.23, 0.3, 0.29, 0.05, 0.01, 0.04, 0.58, 0.15, 0.29, 0.19, 0.0, 0.0, 0.01, 0.01, 0.07, 0.0, 0.05, 0.11, 0.01, 0.02, 0.0, 0.0, 0.02, 0.0, 0.59, 0.02, 0.05, 0.01, 0.08, 0.0, 0.04, 0.0, 0.05, 0.28, 0.18, 0.01, 0.07, 0.0, 0.08, 0.02, 0.05, 0.0, 0.0, 0.01, 0.0, 0.04, 0.1, 0.02, 0.14, 0.03, 0.13, 0.0, 0.18, 0.02, 0.0, 0.31, 0.3, 0.0, 0.1, 0.02, 0.02, 0.05, 0.05, 0.01, 0.07, 0.0, 0.0, 0.01, 0.12, 0.0, 0.0, 0.05, 0.04], "other_optical_frequencies_cm-1": [105, 112, 132, 167, 247, 260, 276, 279, 304, 361, 398, 417, 463, 494, 514, 564, 580, 664, 724, 772, 810, 846, 913, 923, 1004, 1045, 1167], "highest_polar_longitudinal_frequency_cm-1": 1247}, "ground_state": {"method": "r²SCAN", "program": "dft", "energy_above_hull_meV_per_atom": 31, "magnetic_order": "none"}, "notes_on_the_results": {"notes": ["The k-mesh may be coarse for the vibrations. It wasn't refined further, since a small error in their forces would change the static permittivity by under 4%.", "Of the 10.0 that the ions add to the mean permittivity, 2.18 comes from the vibration at 98 cm⁻¹ (kinetic energy 48% N, 38% Y and 14% Si) and 1.39 from that at 136 cm⁻¹ (73% Y, 14% N and 12% Si). The polar vibrations' mean frequency, weighted by what each adds and taken over inverse squares, is 154 cm⁻¹.", "The lowest optical vibration's kinetic energy is 46% N, 40% Y and 13% Si, and the highest one's 81% N and 19% Si."]}, "run_times": {"this_property": ["r²SCAN DFPT Γ-point phonons, permittivity and Born charges with their ground state (36 atoms, 30 k-points, further k-points of its own for the field's response): 2.4 min on 16 vCPUs (AMD EPYC)."]}}